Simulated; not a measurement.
{"reaction": "WO(CH3)Cl3 + Al(CH3)3 → WO(CH3)2Cl2 + Al(CH3)2Cl", "what": "Exchange of ligands in the gas: Cl on W changes places with CH3 on the Al of Al(CH3)3.", "about": "One reaction of two uncharged molecules in the gas. The first is a precursor for atomic layer or chemical vapour deposition, a fragment of one or the product of its earlier exchanges, and the other a co-reactant, etchant, by-product or radical that it may meet. Such reactions run where doses overlap, and are only analogues of those on a surface. The reaction was listed by rule, so the same pair may react faster in another way, and its molecules may never have been made. Each is taken as a monomer, though some, such as BH3 and many of Al's, dimerise. Formulas show which atoms are joined, and no multiple bonds.", "method": {"program": "PySCF 2.15.1, in Gaussian basis sets with density fitting. Elements beyond Kr have scalar-relativistic core potentials, and lighter ones no relativity.", "search": "The learned potential OrbMol-v2 searched each molecule's shapes, conformers and spins. It sought the path from random guesses with the bonds half made, and by drawing the free molecules together, and followed each saddle down on both sides. Isomers of one complex are taken to interconvert freely.", "structures": "The lowest few forms of each molecule and the lowest path's saddles were relaxed in ωB97X-D3(BJ), in def2-TZVP with def2-SVP on C and H. So were that path's intermediates, and the reactants' complex and the deepest one where the potential binds them by over 34 kJ/mol, in one whole spin. That functional also gave the harmonic vibrations (by finite differences), the dipoles, the Mayer bond orders and the Hirshfeld charges, whose free atoms are spherical, spin-restricted Hartree–Fock ones. A structure that is marked as repeated is ωB97X-V's instead, as are its vibrations.", "energies": "Single points on those structures in def2-TZVPD, with no counterpoise correction. ωB97M-V is the main method, and each molecule has the spin that is lowest in it. Open shells are unrestricted, and so is a singlet saddle, pair's complex or molecule with a partly filled d shell, where ωB97X-D3(BJ) finds that lower. Those states were tested for stability only in that functional, from which the others start. The d⁰ molecules of Cr, Ru and Os were tested too, unless a doubt says otherwise, but are taken as open shells only where all four functionals prefer that by 8 kJ/mol or more, since exact exchange favours it. Other singlet molecules are restricted and untested. r²SCAN has no exact exchange, and usually puts barriers too low. Spin–orbit coupling is left out, but for the levels of free O, OH and halogen atoms, which are from separate first-order PBE0 runs in our DFT code.", "CCSD(T)": "On restricted Hartree–Fock orbitals with a frozen core, in def2-TZVPP, plus MP2's change on going to def2-QZVPP. It isn't extrapolated to a complete basis. Transition metals' outer s and p shells, and the d shells of Ga to Br and In to I, are correlated in these valence bases with no counterpoise correction, which overbinds their saddles and complexes (by up to 26 kJ/mol, or 39%, in a few tests in MP2).", "thermal_terms": "Ideal gases at 1 bar, of rigid rotors with unscaled harmonic vibrations, each in one conformer. The entropy of modes under about 100 cm⁻¹ is damped by Grimme's formula. All the methods share these terms."}, "known_errors": ["Against measurements on small molecules, ωB97M-V missed three of our five marks. Its reaction enthalpies are off by 7 kJ/mol on average (8%) in 27 cases with no transition metal, which passed, and by 20 (24%) in 14 with one, which missed. Its 16 rates of abstraction are off threefold on average, which passed. Its 12 other rates are off twentyfold, and their changes between like cases by 106%, which missed. The worst are its only two of transition metals: Ti(NMe2)4 with NH3 is ten million times too slow, for no known reason, and Fe(CO)4 with H2, which changes spin, 20,000 times too fast. Its 20 activation energies are off by 7 kJ/mol (42%), which missed. In that order CCSD(T), which lacks that Ti case, is off by 6%, 16%, elevenfold, eightfold and 21%. Four more cases have no calculated rate. Nearly all the rates are of silanes and germanes, and none is of Mo, W, Ru, Rh or Ir, nor of an exchange between centres, a silylation, an addition to an oxo or a transfer of O.", "In 47 random cases with a rate, most of them small, a separate search from other random starts gave one over ten times higher in 1 (2%), by 300,000 times, and over ten times lower in 2.", "DFT refines only the potential's lowest saddle for a stage, unless that fails. "], "molecules": {"WO(CH3)Cl3": {"spin": "singlet", "reacting_bonds": ["W–Cl 2.28 Å, order 1.10"], "charges_e": ["W +0.69"], "dipole_D": 1.66, "symmetry_number": 1}, "Al(CH3)3": {"spin": "singlet", "reacting_bonds": ["Al–C 1.96 Å, order 1.05"], "dipole_D": 0.01, "symmetry_number": 6}, "WO(CH3)2Cl2": {"spin": "singlet", "reacting_bonds": ["W–C 2.15 Å, order 1.02"], "charges_e": ["W +0.70"], "dipole_D": 2.01, "symmetry_number": 1}, "Al(CH3)2Cl": {"spin": "singlet", "reacting_bonds": ["Al–Cl 2.11 Å, order 1.14"], "charges_e": ["Al +0.58"], "dipole_D": 2.18, "symmetry_number": 2}}, "reaction_enthalpy_at_298_K_kJ_mol": {"ωB97M-V": -64.0, "PW6B95-D3(BJ)": -56.4, "PBE0-D3(BJ)": -56.5, "r²SCAN-D4": -52.2, "CCSD(T)": -63.9, "range": "11.8 kJ/mol, 20% of their mean size", "signs": "agree"}, "of_which_zero_point_kJ_mol": 5.0, "reaction_entropy_at_298_K_J_mol_K": 1.4, "ωB97M-V_reaction_free_energy_at_1_bar_kJ_mol": {"100 °C": -64.8, "200 °C": -65.2, "300 °C": -65.7, "400 °C": -66.1}, "paths": [{"whole_spin": "singlet", "tries": 216, "path": "The lowest found, which DFT didn't confirm whole, so it has no rate. A lower one may exist.", "stages": [{"no_saddle_in_DFT": "The potential has one between the reactants' complex and an intermediate with both the old and the new bonds. DFT converged one from it, but its descents didn't reach those minima.", "electronic_energy_of_the_potentials_saddle_over_the_free_reactants_kJ_mol": {"ωB97M-V": -36.4, "PW6B95-D3(BJ)": -39.4, "PBE0-D3(BJ)": -34.9, "r²SCAN-D4": -33.9, "range": "5.5 kJ/mol, 15% of their mean size", "signs": "agree"}}, {"imaginary_mode_cm-1": "68i", "enthalpy_over_the_free_reactants_at_298_K_kJ_mol": {"ωB97M-V": -32.2, "PW6B95-D3(BJ)": -36.2, "PBE0-D3(BJ)": -28.7, "r²SCAN-D4": -24.8, "range": "11.4 kJ/mol, 37% of their mean size", "signs": "agree"}, "of_which_zero_point_kJ_mol": 10.0, "entropy_at_298_K_J_mol_K": -205.4, "parting": ["W–Cl 2.93 Å, order 0.28", "Al–C 2.38 Å, order 0.28"], "forming": ["W–C 2.22 Å, order 0.89", "Al–Cl 2.17 Å, order 0.90"], "charge_on_the_first_reactants_atoms_e": -0.06, "structure_Å": "W 0.00 0.00 0.00; C -1.34 -1.32 1.00; H -1.96 -1.87 0.28; H -1.98 -0.73 1.67; H -0.75 -2.04 1.60; Cl 0.13 -1.83 -1.42; Cl 1.25 2.62 -0.45; Cl 0.25 0.85 2.10; O -1.06 0.87 -0.97; Al 2.47 1.33 -1.69; C 1.60 0.72 -3.31; H 1.87 1.41 -4.13; H 0.50 0.70 -3.24; H 1.94 -0.29 -3.61; C 2.19 -0.38 -0.07; H 2.83 0.31 0.50; H 2.09 -1.28 0.58; H 2.71 -0.79 -0.95; C 4.38 1.63 -1.51; H 4.68 1.87 -0.47; H 4.70 2.48 -2.14; H 4.97 0.76 -1.84"}], "lowest_complexes_found": [{"what": "the products' complex", "enthalpy_over_the_free_reactants_at_298_K_kJ_mol": {"ωB97M-V": -150.1, "PW6B95-D3(BJ)": -149.7, "PBE0-D3(BJ)": -143.5, "r²SCAN-D4": -135.9, "range": "14.2 kJ/mol, 10% of their mean size", "signs": "agree"}, "entropy_at_298_K_J_mol_K": -197.7, "parting": ["W–Cl 2.66 Å, order 0.46", "Al–C 3.65 Å, order 0.00"], "forming": ["W–C 2.13 Å, order 1.10", "Al–Cl 2.27 Å, order 0.68"], "other_bonds_between_the_two": ["Cl–Al 2.29 Å, order 0.63"], "charge_on_the_first_reactants_atoms_e": 0.02}, {"what": "an intermediate with both the old and the new bonds", "enthalpy_over_the_free_reactants_at_298_K_kJ_mol": {"ωB97M-V": -28.6, "PW6B95-D3(BJ)": -33.3, "PBE0-D3(BJ)": -29.9, "r²SCAN-D4": -27.5, "range": "5.8 kJ/mol, 19% of their mean size", "signs": "agree"}, "entropy_at_298_K_J_mol_K": -188.9, "parting": ["W–Cl 2.57 Å, order 0.50", "Al–C 2.08 Å, order 0.60"], "forming": ["W–C 2.49 Å, order 0.51", "Al–Cl 2.26 Å, order 0.61"], "charge_on_the_first_reactants_atoms_e": 0.13}]}], "run_times": ["search over shapes, conformers and spins, with the learned potential OrbMol-v2, 4 runs (9 to 13 atoms): 22 to 28 s each on 4 vCPUs (AMD EPYC, Intel Xeon).", "ωB97X-D3(BJ) relaxations and vibrations, and single points in four functionals, in PySCF, 2 runs (9 to 12 atoms): 339 to 616 s each on 8 vCPUs (AMD EPYC).", "ωB97X-D3(BJ) relaxations and vibrations, and single points in four functionals, in PySCF, 2 runs (10 to 13 atoms): 141 to 320 s each on 4 vCPUs (AMD EPYC).", "search for a reaction's path, with the learned potential OrbMol-v2, 2 runs (22 atoms): 579 to 1,574 s each on 16 vCPUs (AMD EPYC, Intel Xeon).", "ωB97X-D3(BJ) saddle search and vibrations, and single points in four functionals, in PySCF, 2 runs (22 atoms): 2,171 to 7,107 s each on 16 vCPUs (AMD EPYC).", "ωB97X-D3(BJ) relaxation of a complex, its vibrations, and single points in four functionals, in PySCF, 3 runs (22 atoms): 2,398 to 3,324 s each on 16 vCPUs (AMD EPYC, Intel Xeon).", "ωB97X-V relaxation of a complex, its vibrations, and single points in four functionals, in PySCF (22 atoms): 4,570 s on 32 vCPUs (AMD EPYC).", "CCSD(T) in a triple-zeta basis, and MP2 in that and a quadruple-zeta one, in PySCF, 2 runs (9 to 12 atoms): 1,103 to 2,628 s each on 16 vCPUs (AMD EPYC).", "CCSD(T) in a triple-zeta basis, and MP2 in that and a quadruple-zeta one, in PySCF, 2 runs (10 to 13 atoms): 167 to 398 s each on 8 vCPUs (AMD EPYC)."]}